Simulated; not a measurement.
{"series": "Thermal ALD from RhCp(CO)2 and CH3OH", "what_changes": "the film or its face", "about": "These values are gathered from the members' own records, and the series may have further members that aren't given here. A pair of members is compared in the methods that have both. The methods disagree on it if two put it in opposite orders, each by more than any stated margin, and it's otherwise too close to tell if one is within that margin. Signs are counted likewise. A percentage is null where the mean size is within the margin. Agreement between methods doesn't show that they're right.", "quantities": [{"quantity": "the lowest temperature at which one dose of the precursor by itself leaves a C atom a nm² in broken ligands, in K", "methods_and_checks": ["Our own mean-field simulations of thermal ALD on one face of the film, every 25 °C from 50 to 650 °C, with rate constants from plane-wave DFT: rev-vdW-DF2's structures and vibrations, and each functional's single points. Doses are 10 Pa of the precursor for 2 s and 100 Pa of each co-reactant for 10 s. optB88-vdW is close kin to rev-vdW-DF2, and RPBE has no dispersion, which can give a molecule a false barrier to landing. The model has only the film's own surface and buries free carbon only where a quantity says so, so it can miss the decomposition that ends a real window. It assumes that by-products never return, so that an uphill cycle can run, that a dose of Si or B limits itself, and that just one layer of a compound film can react in a cycle, and mixes freely. It also assumes that H and a co-reactant's own species don't crowd the precursor's, though in DFT's layers they do. Many windows rest on that, so a note gives rev-vdW-DF2's value with shared crowding where it differs. Each cycle has its own list of steps, whose choice can change a carbon-bearing precursor's growth hundreds of times, and decide whether there is any. A full layer can jam, since a step's products need their whole size in it, which can give a false lack of growth. Growth can be very sensitive to those sizes: making one residue 7% smaller cut one cycle's a hundredfold, and giving fragments that differ only in H their own sizes, in place of one, moved some onsets by over 200 K, in several functionals alike. Growth counts as the film's where it's near its composition, the precursor doesn't go on depositing with its residues, and no one foreign solid stays favoured, with over one atom a nm² of its foreign elements on the face, through all the doses (in unlimited growth, the precursor's) of the last cycle, or of most of the last ones where they swing. One usually is after some dose, so a real film may be impure. Growth doesn't count as self-limited where a longer dose of the precursor, or of a co-reactant with Al or Zn, was found to raise the deposit steeply, to several layers. All four functionals put every checked deposition from a halide, a carbonyl or RuO4 too far uphill, by about half of its enthalpy's mean size, so a lack of growth, or etching, may be false even where they agree. This model missed our pass mark against published processes (70% of each outcome right, and temperatures within 50 K, better than guessing their median and 75% in order). So did an earlier version, whose cases guided its changes. It ran at its own doses, on flat faces, and is fitted to no case, but wasn't built blind to any. Growth counted, self-limited or not, at any temperature that the paper tried, unless one foreign solid stayed favoured. The figures are rev-vdW-DF2's. Its new cases are too few for a pass. Of 6 processes that grew the metal, it grew it in 3, but all of those are just old cases with one more dose. In 6 that grew an oxide or a nitride, it grew no metal, but nothing else either. For 7 precursors, its temperatures of decomposition were a mean 219 K from the published ones (42% of the absolute temperature; +162 K with its sign), or 120 K (23%; +40 K) if their carbon can become graphite, against 85 K for guessing their median. Many of the published ones are only upper bounds, and one is disputed. On the old cases, which are no test of the changes, it grew the metal in 19 of the 24 that did (RPBE in 4, and rev-vdW-DF2 in 2 if every adsorbate crowds every other), and wrongly in 3 of the 11 that didn't. It was off by 78 K (16%; +58 K) in 18 lowest reported temperatures of growth, against 47 K for guessing, and by 267 K (50%; +255 K) in 8 of decomposition, or 126 K (24%; +37 K) with graphite, against 86 K. Temperatures outside 50 to 650 °C count as those ends, and without graphite 9 of the 15 precursors didn't decompose below 650 °C. Most of the processes that grew the metal burn the ligands of Ru, Rh or Ir, and none confirms the model's growth from a chloride, or of a silicide or an aluminide. The model also missed our pass mark on published processes for Co, Cu, Ni, Pt, W and four nitrides, with no silicide or aluminide among them. They were listed beforehand, but the model was then changed after runs on closely related cycles, and a few weren't calculated. In rev-vdW-DF2 it grew the metal in 13 of 15 that did (7 if every adsorbate crowds every other, and 4 in RPBE), though two of those were only a Cu precursor's own decomposition. The count stayed at 13 until more of nitrogen's steps were added, which made it 14, but that came after these results had been seen, so the gain is no test. It grew the metal in just 2 of 12 more that had been set aside as poorer tests. It grew a conducting nitride in 2 of 10 that did, and only from 450 °C. Of 28 that gave an oxide, another nitride or nothing, it wrongly grew the conductor in 11 (4 with that crowding), and nothing in 14. With O₂ or O₃ as the only co-reactant, all 12 processes of Co, Cu, Ni and W really gave oxides, but it gave the metal in 7. It was off by a mean 122 K (23% of the absolute temperature; +89 K with its sign) in 11 lowest reported temperatures of growth, most of all on the nitrides, against 79 K for guessing their median. In 11 temperatures of decomposition, many only bounds and none on Cu or Ni, it was off by 264 K (51%; +264 K), or 135 K (26%; +84 K) with graphite, against 66 K. Those figures count as 650 °C the 2 that didn't grow below that, and the 7 that didn't decompose (1 with graphite)."], "members": [{"member": "Rh(100)", "note": "Perhaps lower in rev-vdW-DF2 and RPBE. As the precursor lands, a ligand already lets go of much of its hold on the metal, so its binding includes that, and its first barriers aren't those of the whole molecule. Whether a search finds such a form is partly chance, and can make similar precursors' binding differ by over 2 eV. The precursor's carbon has no sink in the model's main runs, so any that stays shuts the face, and limits the growth by assumption. A lack of deposition by the precursor alone, or a window's upper end, is therefore no sign that it's stable. In the other limit, if its carbon can also become graphite with no barrier, which may be too easy, the precursor alone first goes on depositing at 250 °C in rev-vdW-DF2. Only bare C atoms and chains become graphite, so any other fragments can jam the face, and delay that by over 100 K. Near or below the simulated amounts of C*, DFT's layers rebuild the face or react, so their saturation is unsure, and a real face may go on reacting.", "rev-vdW-DF2": 323.0, "r²SCAN+rVV10": 348.0, "optB88-vdW": 348.0, "RPBE": 323.0}, {"member": "Rh(111)", "note": "With shared crowding, 373 K. The precursor's carbon has no sink in the model's main runs, so any that stays shuts the face, and limits the growth by assumption. A lack of deposition by the precursor alone, or a window's upper end, is therefore no sign that it's stable. In the other limit, if its carbon can also become graphite with no barrier, which may be too easy, the precursor alone first goes on depositing at 400 °C in rev-vdW-DF2. Only bare C atoms and chains become graphite, so any other fragments can jam the face, and delay that by over 100 K.", "rev-vdW-DF2": 348.0, "r²SCAN+rVV10": 348.0, "optB88-vdW": 373.0, "RPBE": 373.0}, {"member": "Rh(211)", "note": "Perhaps lower in rev-vdW-DF2, r²SCAN+rVV10 and optB88-vdW. In the model all sites are alike, and each fragment and top has the best place that was found, so on this face every site can act as the step's edge, and the terraces have no paths of their own. As the precursor lands, a ligand already lets go of much of its hold on the metal, so its binding includes that, and its first barriers aren't those of the whole molecule. Whether a search finds such a form is partly chance, and can make similar precursors' binding differ by over 2 eV. The precursor's carbon has no sink in the model's main runs, so any that stays shuts the face, and limits the growth by assumption. A lack of deposition by the precursor alone, or a window's upper end, is therefore no sign that it's stable. In the other limit, if its carbon can also become graphite with no barrier, which may be too easy, the precursor alone first goes on depositing at 350 °C in rev-vdW-DF2. Only bare C atoms and chains become graphite, so any other fragments can jam the face, and delay that by over 100 K.", "rev-vdW-DF2": 323.0, "r²SCAN+rVV10": 323.0, "optB88-vdW": 323.0, "RPBE": 373.0}], "agreement": {"margin": 25.0, "all methods but RPBE": {"on_each_member's_sign": {"agree": 3, "disagree": 0}, "on_each_pair's_order": {"agree": 0, "disagree": 0, "too_close_to_tell": 3}}, "all methods": {"on_each_member's_sign": {"agree": 3, "disagree": 0}, "on_each_pair's_order": {"agree": 0, "disagree": 0, "too_close_to_tell": 3}}, "r²SCAN+rVV10 against rev-vdW-DF2": {"on_each_member's_sign": {"agree": 3, "disagree": 0}, "on_each_pair's_order": {"agree": 0, "disagree": 0, "too_close_to_tell": 3}, "mean_difference": 8.33, "mean_absolute_difference_as_percent_of_the_mean_size": 2.5, "mean_absolute_difference_in_changes_between_members_as_percent_of_their_mean_size": null}, "optB88-vdW against rev-vdW-DF2": {"on_each_member's_sign": {"agree": 3, "disagree": 0}, "on_each_pair's_order": {"agree": 0, "disagree": 0, "too_close_to_tell": 3}, "mean_difference": 16.7, "mean_absolute_difference_as_percent_of_the_mean_size": 5.0, "mean_absolute_difference_in_changes_between_members_as_percent_of_their_mean_size": null}, "RPBE against rev-vdW-DF2": {"on_each_member's_sign": {"agree": 3, "disagree": 0}, "on_each_pair's_order": {"agree": 0, "disagree": 0, "too_close_to_tell": 3}, "mean_difference": 25.0, "mean_absolute_difference_as_percent_of_the_mean_size": 7.5, "mean_absolute_difference_in_changes_between_members_as_percent_of_their_mean_size": null}}}, {"quantity": "the lowest temperature at which the precursor by itself goes on depositing if its carbon can also become graphite with no barrier, in K", "methods_and_checks": ["Our own mean-field simulations of thermal ALD on one face of the film, every 25 °C from 50 to 650 °C, with rate constants from plane-wave DFT: rev-vdW-DF2's structures and vibrations, and each functional's single points. Doses are 10 Pa of the precursor for 2 s and 100 Pa of each co-reactant for 10 s. optB88-vdW is close kin to rev-vdW-DF2, and RPBE has no dispersion, which can give a molecule a false barrier to landing. The model has only the film's own surface and buries free carbon only where a quantity says so, so it can miss the decomposition that ends a real window. It assumes that by-products never return, so that an uphill cycle can run, that a dose of Si or B limits itself, and that just one layer of a compound film can react in a cycle, and mixes freely. It also assumes that H and a co-reactant's own species don't crowd the precursor's, though in DFT's layers they do. Many windows rest on that, so a note gives rev-vdW-DF2's value with shared crowding where it differs. Each cycle has its own list of steps, whose choice can change a carbon-bearing precursor's growth hundreds of times, and decide whether there is any. A full layer can jam, since a step's products need their whole size in it, which can give a false lack of growth. Growth can be very sensitive to those sizes: making one residue 7% smaller cut one cycle's a hundredfold, and giving fragments that differ only in H their own sizes, in place of one, moved some onsets by over 200 K, in several functionals alike. Growth counts as the film's where it's near its composition, the precursor doesn't go on depositing with its residues, and no one foreign solid stays favoured, with over one atom a nm² of its foreign elements on the face, through all the doses (in unlimited growth, the precursor's) of the last cycle, or of most of the last ones where they swing. One usually is after some dose, so a real film may be impure. Growth doesn't count as self-limited where a longer dose of the precursor, or of a co-reactant with Al or Zn, was found to raise the deposit steeply, to several layers. All four functionals put every checked deposition from a halide, a carbonyl or RuO4 too far uphill, by about half of its enthalpy's mean size, so a lack of growth, or etching, may be false even where they agree. This model missed our pass mark against published processes (70% of each outcome right, and temperatures within 50 K, better than guessing their median and 75% in order). So did an earlier version, whose cases guided its changes. It ran at its own doses, on flat faces, and is fitted to no case, but wasn't built blind to any. Growth counted, self-limited or not, at any temperature that the paper tried, unless one foreign solid stayed favoured. The figures are rev-vdW-DF2's. Its new cases are too few for a pass. Of 6 processes that grew the metal, it grew it in 3, but all of those are just old cases with one more dose. In 6 that grew an oxide or a nitride, it grew no metal, but nothing else either. For 7 precursors, its temperatures of decomposition were a mean 219 K from the published ones (42% of the absolute temperature; +162 K with its sign), or 120 K (23%; +40 K) if their carbon can become graphite, against 85 K for guessing their median. Many of the published ones are only upper bounds, and one is disputed. On the old cases, which are no test of the changes, it grew the metal in 19 of the 24 that did (RPBE in 4, and rev-vdW-DF2 in 2 if every adsorbate crowds every other), and wrongly in 3 of the 11 that didn't. It was off by 78 K (16%; +58 K) in 18 lowest reported temperatures of growth, against 47 K for guessing, and by 267 K (50%; +255 K) in 8 of decomposition, or 126 K (24%; +37 K) with graphite, against 86 K. Temperatures outside 50 to 650 °C count as those ends, and without graphite 9 of the 15 precursors didn't decompose below 650 °C. Most of the processes that grew the metal burn the ligands of Ru, Rh or Ir, and none confirms the model's growth from a chloride, or of a silicide or an aluminide. The model also missed our pass mark on published processes for Co, Cu, Ni, Pt, W and four nitrides, with no silicide or aluminide among them. They were listed beforehand, but the model was then changed after runs on closely related cycles, and a few weren't calculated. In rev-vdW-DF2 it grew the metal in 13 of 15 that did (7 if every adsorbate crowds every other, and 4 in RPBE), though two of those were only a Cu precursor's own decomposition. The count stayed at 13 until more of nitrogen's steps were added, which made it 14, but that came after these results had been seen, so the gain is no test. It grew the metal in just 2 of 12 more that had been set aside as poorer tests. It grew a conducting nitride in 2 of 10 that did, and only from 450 °C. Of 28 that gave an oxide, another nitride or nothing, it wrongly grew the conductor in 11 (4 with that crowding), and nothing in 14. With O₂ or O₃ as the only co-reactant, all 12 processes of Co, Cu, Ni and W really gave oxides, but it gave the metal in 7. It was off by a mean 122 K (23% of the absolute temperature; +89 K with its sign) in 11 lowest reported temperatures of growth, most of all on the nitrides, against 79 K for guessing their median. In 11 temperatures of decomposition, many only bounds and none on Cu or Ni, it was off by 264 K (51%; +264 K), or 135 K (26%; +84 K) with graphite, against 66 K. Those figures count as 650 °C the 2 that didn't grow below that, and the 7 that didn't decompose (1 with graphite)."], "members": [{"member": "Rh(100)", "note": "As the precursor lands, a ligand already lets go of much of its hold on the metal, so its binding includes that, and its first barriers aren't those of the whole molecule. Whether a search finds such a form is partly chance, and can make similar precursors' binding differ by over 2 eV. The precursor's carbon has no sink in the model's main runs, so any that stays shuts the face, and limits the growth by assumption. A lack of deposition by the precursor alone, or a window's upper end, is therefore no sign that it's stable. In the other limit, if its carbon can also become graphite with no barrier, which may be too easy, the precursor alone first goes on depositing at 250 °C in rev-vdW-DF2. Only bare C atoms and chains become graphite, so any other fragments can jam the face, and delay that by over 100 K. Near or below the simulated amounts of C*, DFT's layers rebuild the face or react, so their saturation is unsure, and a real face may go on reacting.", "rev-vdW-DF2": 523.0, "r²SCAN+rVV10": 548.0, "optB88-vdW": 498.0, "RPBE": 498.0}, {"member": "Rh(111)", "note": "The precursor's carbon has no sink in the model's main runs, so any that stays shuts the face, and limits the growth by assumption. A lack of deposition by the precursor alone, or a window's upper end, is therefore no sign that it's stable. In the other limit, if its carbon can also become graphite with no barrier, which may be too easy, the precursor alone first goes on depositing at 400 °C in rev-vdW-DF2. Only bare C atoms and chains become graphite, so any other fragments can jam the face, and delay that by over 100 K.", "rev-vdW-DF2": 673.0, "r²SCAN+rVV10": 673.0, "optB88-vdW": 673.0, "RPBE": 598.0}, {"member": "Rh(211)", "note": "With shared crowding, 498 K. In the model all sites are alike, and each fragment and top has the best place that was found, so on this face every site can act as the step's edge, and the terraces have no paths of their own. As the precursor lands, a ligand already lets go of much of its hold on the metal, so its binding includes that, and its first barriers aren't those of the whole molecule. Whether a search finds such a form is partly chance, and can make similar precursors' binding differ by over 2 eV. The precursor's carbon has no sink in the model's main runs, so any that stays shuts the face, and limits the growth by assumption. A lack of deposition by the precursor alone, or a window's upper end, is therefore no sign that it's stable. In the other limit, if its carbon can also become graphite with no barrier, which may be too easy, the precursor alone first goes on depositing at 350 °C in rev-vdW-DF2. Only bare C atoms and chains become graphite, so any other fragments can jam the face, and delay that by over 100 K.", "rev-vdW-DF2": 623.0, "r²SCAN+rVV10": 673.0, "optB88-vdW": 623.0, "RPBE": 573.0}], "agreement": {"margin": 25.0, "all methods but RPBE": {"on_each_member's_sign": {"agree": 3, "disagree": 0}, "on_each_pair's_order": {"agree": 2, "disagree": 0, "too_close_to_tell": 1}}, "all methods": {"on_each_member's_sign": {"agree": 3, "disagree": 0}, "on_each_pair's_order": {"agree": 2, "disagree": 0, "too_close_to_tell": 1}}, "r²SCAN+rVV10 against rev-vdW-DF2": {"on_each_member's_sign": {"agree": 3, "disagree": 0}, "on_each_pair's_order": {"agree": 2, "disagree": 0, "too_close_to_tell": 1}, "mean_difference": 25.0, "mean_absolute_difference_as_percent_of_the_mean_size": 4.1, "mean_absolute_difference_in_changes_between_members_as_percent_of_their_mean_size": 33.3}, "optB88-vdW against rev-vdW-DF2": {"on_each_member's_sign": {"agree": 3, "disagree": 0}, "on_each_pair's_order": {"agree": 3, "disagree": 0}, "mean_difference": -8.33, "mean_absolute_difference_as_percent_of_the_mean_size": 1.4, "mean_absolute_difference_in_changes_between_members_as_percent_of_their_mean_size": 16.7}, "RPBE against rev-vdW-DF2": {"on_each_member's_sign": {"agree": 3, "disagree": 0}, "on_each_pair's_order": {"agree": 2, "disagree": 0, "too_close_to_tell": 1}, "mean_difference": -50.0, "mean_absolute_difference_as_percent_of_the_mean_size": 8.2, "mean_absolute_difference_in_changes_between_members_as_percent_of_their_mean_size": 33.3}}}, {"quantity": "the width of the film's window of self-limited growth up to 400 °C, in K (25 for each temperature in it)", "methods_and_checks": ["Our own mean-field simulations of thermal ALD on one face of the film, every 25 °C from 50 to 650 °C, with rate constants from plane-wave DFT: rev-vdW-DF2's structures and vibrations, and each functional's single points. Doses are 10 Pa of the precursor for 2 s and 100 Pa of each co-reactant for 10 s. optB88-vdW is close kin to rev-vdW-DF2, and RPBE has no dispersion, which can give a molecule a false barrier to landing. The model has only the film's own surface and buries free carbon only where a quantity says so, so it can miss the decomposition that ends a real window. It assumes that by-products never return, so that an uphill cycle can run, that a dose of Si or B limits itself, and that just one layer of a compound film can react in a cycle, and mixes freely. It also assumes that H and a co-reactant's own species don't crowd the precursor's, though in DFT's layers they do. Many windows rest on that, so a note gives rev-vdW-DF2's value with shared crowding where it differs. Each cycle has its own list of steps, whose choice can change a carbon-bearing precursor's growth hundreds of times, and decide whether there is any. A full layer can jam, since a step's products need their whole size in it, which can give a false lack of growth. Growth can be very sensitive to those sizes: making one residue 7% smaller cut one cycle's a hundredfold, and giving fragments that differ only in H their own sizes, in place of one, moved some onsets by over 200 K, in several functionals alike. Growth counts as the film's where it's near its composition, the precursor doesn't go on depositing with its residues, and no one foreign solid stays favoured, with over one atom a nm² of its foreign elements on the face, through all the doses (in unlimited growth, the precursor's) of the last cycle, or of most of the last ones where they swing. One usually is after some dose, so a real film may be impure. Growth doesn't count as self-limited where a longer dose of the precursor, or of a co-reactant with Al or Zn, was found to raise the deposit steeply, to several layers. All four functionals put every checked deposition from a halide, a carbonyl or RuO4 too far uphill, by about half of its enthalpy's mean size, so a lack of growth, or etching, may be false even where they agree. This model missed our pass mark against published processes (70% of each outcome right, and temperatures within 50 K, better than guessing their median and 75% in order). So did an earlier version, whose cases guided its changes. It ran at its own doses, on flat faces, and is fitted to no case, but wasn't built blind to any. Growth counted, self-limited or not, at any temperature that the paper tried, unless one foreign solid stayed favoured. The figures are rev-vdW-DF2's. Its new cases are too few for a pass. Of 6 processes that grew the metal, it grew it in 3, but all of those are just old cases with one more dose. In 6 that grew an oxide or a nitride, it grew no metal, but nothing else either. For 7 precursors, its temperatures of decomposition were a mean 219 K from the published ones (42% of the absolute temperature; +162 K with its sign), or 120 K (23%; +40 K) if their carbon can become graphite, against 85 K for guessing their median. Many of the published ones are only upper bounds, and one is disputed. On the old cases, which are no test of the changes, it grew the metal in 19 of the 24 that did (RPBE in 4, and rev-vdW-DF2 in 2 if every adsorbate crowds every other), and wrongly in 3 of the 11 that didn't. It was off by 78 K (16%; +58 K) in 18 lowest reported temperatures of growth, against 47 K for guessing, and by 267 K (50%; +255 K) in 8 of decomposition, or 126 K (24%; +37 K) with graphite, against 86 K. Temperatures outside 50 to 650 °C count as those ends, and without graphite 9 of the 15 precursors didn't decompose below 650 °C. Most of the processes that grew the metal burn the ligands of Ru, Rh or Ir, and none confirms the model's growth from a chloride, or of a silicide or an aluminide. The model also missed our pass mark on published processes for Co, Cu, Ni, Pt, W and four nitrides, with no silicide or aluminide among them. They were listed beforehand, but the model was then changed after runs on closely related cycles, and a few weren't calculated. In rev-vdW-DF2 it grew the metal in 13 of 15 that did (7 if every adsorbate crowds every other, and 4 in RPBE), though two of those were only a Cu precursor's own decomposition. The count stayed at 13 until more of nitrogen's steps were added, which made it 14, but that came after these results had been seen, so the gain is no test. It grew the metal in just 2 of 12 more that had been set aside as poorer tests. It grew a conducting nitride in 2 of 10 that did, and only from 450 °C. Of 28 that gave an oxide, another nitride or nothing, it wrongly grew the conductor in 11 (4 with that crowding), and nothing in 14. With O₂ or O₃ as the only co-reactant, all 12 processes of Co, Cu, Ni and W really gave oxides, but it gave the metal in 7. It was off by a mean 122 K (23% of the absolute temperature; +89 K with its sign) in 11 lowest reported temperatures of growth, most of all on the nitrides, against 79 K for guessing their median. In 11 temperatures of decomposition, many only bounds and none on Cu or Ni, it was off by 264 K (51%; +264 K), or 135 K (26%; +84 K) with graphite, against 66 K. Those figures count as 650 °C the 2 that didn't grow below that, and the 7 that didn't decompose (1 with graphite)."], "members": [{"member": "Rh(100)", "note": "As the precursor lands, a ligand already lets go of much of its hold on the metal, so its binding includes that, and its first barriers aren't those of the whole molecule. Whether a search finds such a form is partly chance, and can make similar precursors' binding differ by over 2 eV. The precursor's carbon has no sink in the model's main runs, so any that stays shuts the face, and limits the growth by assumption. A lack of deposition by the precursor alone, or a window's upper end, is therefore no sign that it's stable. In the other limit, if its carbon can also become graphite with no barrier, which may be too easy, the precursor alone first goes on depositing at 250 °C in rev-vdW-DF2. Only bare C atoms and chains become graphite, so any other fragments can jam the face, and delay that by over 100 K. Near or below the simulated amounts of C*, DFT's layers rebuild the face or react, so their saturation is unsure, and a real face may go on reacting.", "rev-vdW-DF2": 0.0, "r²SCAN+rVV10": 0.0, "optB88-vdW": 0.0, "RPBE": 0.0}, {"member": "Rh(111)", "note": "The precursor's carbon has no sink in the model's main runs, so any that stays shuts the face, and limits the growth by assumption. A lack of deposition by the precursor alone, or a window's upper end, is therefore no sign that it's stable. In the other limit, if its carbon can also become graphite with no barrier, which may be too easy, the precursor alone first goes on depositing at 400 °C in rev-vdW-DF2. Only bare C atoms and chains become graphite, so any other fragments can jam the face, and delay that by over 100 K.", "rev-vdW-DF2": 0.0, "r²SCAN+rVV10": 0.0, "optB88-vdW": 0.0, "RPBE": 0.0}, {"member": "Rh(211)", "note": "In the model all sites are alike, and each fragment and top has the best place that was found, so on this face every site can act as the step's edge, and the terraces have no paths of their own. As the precursor lands, a ligand already lets go of much of its hold on the metal, so its binding includes that, and its first barriers aren't those of the whole molecule. Whether a search finds such a form is partly chance, and can make similar precursors' binding differ by over 2 eV. The precursor's carbon has no sink in the model's main runs, so any that stays shuts the face, and limits the growth by assumption. A lack of deposition by the precursor alone, or a window's upper end, is therefore no sign that it's stable. In the other limit, if its carbon can also become graphite with no barrier, which may be too easy, the precursor alone first goes on depositing at 350 °C in rev-vdW-DF2. Only bare C atoms and chains become graphite, so any other fragments can jam the face, and delay that by over 100 K.", "rev-vdW-DF2": 0.0, "r²SCAN+rVV10": 0.0, "optB88-vdW": 0.0, "RPBE": 0.0}], "agreement": {"margin": 25.0, "all methods but RPBE": {"on_each_member's_sign": {"agree": 0, "disagree": 0, "too_close_to_tell": 3}, "on_each_pair's_order": {"agree": 0, "disagree": 0, "too_close_to_tell": 3}}, "all methods": {"on_each_member's_sign": {"agree": 0, "disagree": 0, "too_close_to_tell": 3}, "on_each_pair's_order": {"agree": 0, "disagree": 0, "too_close_to_tell": 3}}, "r²SCAN+rVV10 against rev-vdW-DF2": {"on_each_member's_sign": {"agree": 0, "disagree": 0, "too_close_to_tell": 3}, "on_each_pair's_order": {"agree": 0, "disagree": 0, "too_close_to_tell": 3}, "mean_difference": 0.0, "mean_absolute_difference_as_percent_of_the_mean_size": null, "mean_absolute_difference_in_changes_between_members_as_percent_of_their_mean_size": null}, "optB88-vdW against rev-vdW-DF2": {"on_each_member's_sign": {"agree": 0, "disagree": 0, "too_close_to_tell": 3}, "on_each_pair's_order": {"agree": 0, "disagree": 0, "too_close_to_tell": 3}, "mean_difference": 0.0, "mean_absolute_difference_as_percent_of_the_mean_size": null, "mean_absolute_difference_in_changes_between_members_as_percent_of_their_mean_size": null}, "RPBE against rev-vdW-DF2": {"on_each_member's_sign": {"agree": 0, "disagree": 0, "too_close_to_tell": 3}, "on_each_pair's_order": {"agree": 0, "disagree": 0, "too_close_to_tell": 3}, "mean_difference": 0.0, "mean_absolute_difference_as_percent_of_the_mean_size": null, "mean_absolute_difference_in_changes_between_members_as_percent_of_their_mean_size": null}}}]}